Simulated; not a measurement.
{"series": "Adsorption of the compounds MCl4 on α-cristobalite SiO₂(101) with 4.9 NH₂ per nm²", "what_changes": "the central atom M", "about": "These values are gathered from the members' own records, and the series may have further members that aren't given here. A pair of members is compared in the methods that have both. The methods disagree on it if two put it in opposite orders, each by more than any stated margin, and it's otherwise too close to tell if one is within that margin. Signs are counted likewise. A percentage is null where the mean size is within the margin. Agreement between methods doesn't show that they're right.", "quantities": [{"quantity": "adsorption energy, in eV", "methods_and_checks": ["Plane-wave PAW DFT, with one adsorbate in a periodic slab's cell. A learned potential proposed the poses, r²SCAN+rVV10 relaxed the best, and the other functionals took its lowest structure, which they relaxed again on metals and left as it was elsewhere, so another form may be lower in them. Each value is for the lowest structure found in which the adsorbate stays whole, counted from the clean slab and the free adsorbate, and is negative for binding. A member that reacted in every start, or in effect in its lowest structure, is missing. Reactions weren't searched for and no barrier was calculated, so a member with no remark on a lower product may be only metastable too. Members can also differ in their cell, as each one's coverage shows, and unlike surfaces in their slab's thickness and in how fully they're ended."], "members": [{"member": "SiCl4", "note": "0.6 per nm²; Si bonded to the surface's N at 1.98 Å; counted from a metastable form of the clean slab; its class is unchecked against measurements", "r²SCAN+rVV10": -0.53, "rev-vdW-DF2": -0.46, "RPBE-D3": -0.41, "HSE06-D3": -0.65, "ωB97M-V": -0.54}, {"member": "ZrCl4", "note": "0.6 per nm²; Zr bonded to the surface's N at 2.38 Å, hydrogen-bonded; counted from a metastable form of the clean slab; its class is unchecked against measurements", "r²SCAN+rVV10": -1.7, "rev-vdW-DF2": -1.42, "RPBE-D3": -1.36, "HSE06-D3": -1.79, "ωB97M-V": -1.82}, {"member": "HfCl4", "note": "0.6 per nm²; Hf bonded to the surface's N at 2.34 Å, hydrogen-bonded; counted from a metastable form of the clean slab; its class is unchecked against measurements", "r²SCAN+rVV10": -1.72, "rev-vdW-DF2": -1.43, "RPBE-D3": -1.37, "HSE06-D3": -1.81, "ωB97M-V": -1.85}], "agreement": {"margin": 0.05, "all methods": {"on_each_member's_sign": {"agree": 3, "disagree": 0}, "on_each_pair's_order": {"agree": 2, "disagree": 0, "too_close_to_tell": 1}}, "rev-vdW-DF2 against r²SCAN+rVV10": {"on_each_member's_sign": {"agree": 3, "disagree": 0}, "on_each_pair's_order": {"agree": 2, "disagree": 0, "too_close_to_tell": 1}, "mean_difference": 0.213, "mean_absolute_difference_as_percent_of_the_mean_size": 16.2, "mean_absolute_difference_in_changes_between_members_as_percent_of_their_mean_size": 18.5}, "RPBE-D3 against r²SCAN+rVV10": {"on_each_member's_sign": {"agree": 3, "disagree": 0}, "on_each_pair's_order": {"agree": 2, "disagree": 0, "too_close_to_tell": 1}, "mean_difference": 0.27, "mean_absolute_difference_as_percent_of_the_mean_size": 20.5, "mean_absolute_difference_in_changes_between_members_as_percent_of_their_mean_size": 19.3}, "HSE06-D3 against r²SCAN+rVV10": {"on_each_member's_sign": {"agree": 3, "disagree": 0}, "on_each_pair's_order": {"agree": 2, "disagree": 0, "too_close_to_tell": 1}, "mean_difference": -0.1, "mean_absolute_difference_as_percent_of_the_mean_size": 7.6, "mean_absolute_difference_in_changes_between_members_as_percent_of_their_mean_size": 2.5}, "ωB97M-V against r²SCAN+rVV10": {"on_each_member's_sign": {"agree": 3, "disagree": 0}, "on_each_pair's_order": {"agree": 2, "disagree": 0, "too_close_to_tell": 1}, "mean_difference": -0.0867, "mean_absolute_difference_as_percent_of_the_mean_size": 6.6, "mean_absolute_difference_in_changes_between_members_as_percent_of_their_mean_size": 10.1}}}]}